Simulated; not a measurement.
{"reaction": "HfI4 + Ga(CH3)3 → Hf(CH3)I3 + Ga(CH3)2I", "what": "Exchange of ligands in the gas: I on Hf changes places with CH3 on the Ga of Ga(CH3)3.", "about": "One reaction of two uncharged molecules in the gas. The first is a precursor for atomic layer or chemical vapour deposition, a fragment of one or the product of its earlier exchanges, and the other a co-reactant, etchant, by-product or radical that it may meet. Such reactions run where doses overlap, and are only analogues of those on a surface. The reaction was listed by rule, so the same pair may react faster in another way, and its molecules may never have been made. Each is taken as a monomer, though some, such as BH3 and many of Al's, dimerise. Formulas show which atoms are joined, and no multiple bonds.", "method": {"program": "PySCF 2.15.1, in Gaussian basis sets with density fitting. Elements beyond Kr have scalar-relativistic core potentials, and lighter ones no relativity.", "search": "The learned potential OrbMol-v2 searched each molecule's shapes, conformers and spins. It sought the path from random guesses with the bonds half made, and by drawing the free molecules together, and followed each saddle down on both sides. Isomers of one complex are taken to interconvert freely.", "structures": "The lowest few forms of each molecule and the lowest path's saddles were relaxed in ωB97X-D3(BJ), in def2-TZVP with def2-SVP on C and H. So were that path's intermediates, and the reactants' complex and the deepest one where the potential binds them by over 34 kJ/mol, in one whole spin. That functional also gave the harmonic vibrations (by finite differences), the dipoles, the Mayer bond orders and the Hirshfeld charges, whose free atoms are spherical, spin-restricted Hartree–Fock ones.", "energies": "Single points on those structures in def2-TZVPD, with no counterpoise correction. ωB97M-V is the main method, and each molecule has the spin that is lowest in it. Open shells are unrestricted, and so is a singlet saddle, pair's complex or molecule with a partly filled d shell, where ωB97X-D3(BJ) finds that lower. Those states were tested for stability only in that functional, from which the others start. The d⁰ molecules of Cr, Ru and Os were tested too, unless a doubt says otherwise, but are taken as open shells only where all four functionals prefer that by 8 kJ/mol or more, since exact exchange favours it. Other singlet molecules are restricted and untested. r²SCAN has no exact exchange, and usually puts barriers too low. Spin–orbit coupling is left out, but for the levels of free O, OH and halogen atoms, which are from separate first-order PBE0 runs in our DFT code.", "CCSD(T)": "On restricted Hartree–Fock orbitals with a frozen core, in def2-TZVPP, plus MP2's change on going to def2-QZVPP. It isn't extrapolated to a complete basis. Transition metals' outer s and p shells, and the d shells of Ga to Br and In to I, are correlated in these valence bases with no counterpoise correction, which overbinds their saddles and complexes (by up to 26 kJ/mol, or 39%, in a few tests in MP2).", "thermal_terms": "Ideal gases at 1 bar, of rigid rotors with unscaled harmonic vibrations, each in one conformer. The entropy of modes under about 100 cm⁻¹ is damped by Grimme's formula. All the methods share these terms.", "rates": "Transition-state theory from the free reactants over each saddle, with Eckart's tunnelling. That is in series with their meeting, as hard spheres 5 Å across, and with the products' parting, by detailed balance with such a meeting (or for a single product, with its falling apart at kT/h). They're forward rates, in the limit of high pressure, with any complex in a steady state. An error of 10 kJ/mol changes one eightfold at 300 °C. The shared entropies' error can be tenfold too, and isn't in the spread."}, "known_errors": ["Against measurements on small molecules, ωB97M-V missed three of our five marks. Its reaction enthalpies are off by 7 kJ/mol on average (8%) in 27 cases with no transition metal, which passed, and by 20 (24%) in 14 with one, which missed. Its 16 rates of abstraction are off threefold on average, which passed. Its 12 other rates are off twentyfold, and their changes between like cases by 106%, which missed. The worst are its only two of transition metals: Ti(NMe2)4 with NH3 is ten million times too slow, for no known reason, and Fe(CO)4 with H2, which changes spin, 20,000 times too fast. Its 20 activation energies are off by 7 kJ/mol (42%), which missed. In that order CCSD(T), which lacks that Ti case, is off by 6%, 16%, elevenfold, eightfold and 21%. Four more cases have no calculated rate. Nearly all the rates are of silanes and germanes, and none is of Mo, W, Ru, Rh or Ir, nor of an exchange between centres, a silylation, an addition to an oxo or a transfer of O.", "DFT refines only the potential's lowest saddle for a stage, unless that fails. "], "molecules": {"HfI4": {"spin": "singlet", "reacting_bonds": ["Hf–I 2.64 Å, order 1.26"], "charges_e": ["Hf +0.39"], "dipole_D": 0.0, "symmetry_number": 12}, "Ga(CH3)3": {"spin": "singlet", "reacting_bonds": ["Ga–C 1.97 Å, order 1.03"], "charges_e": ["Ga +0.52"], "dipole_D": 0.0, "symmetry_number": 6}, "Hf(CH3)I3": {"spin": "singlet", "reacting_bonds": ["Hf–C 2.16 Å, order 1.14"], "charges_e": ["Hf +0.49"], "dipole_D": 1.0, "symmetry_number": 3}, "Ga(CH3)2I": {"spin": "singlet", "reacting_bonds": ["Ga–I 2.49 Å, order 1.03"], "charges_e": ["Ga +0.47"], "dipole_D": 2.83, "symmetry_number": 2}}, "reaction_enthalpy_at_298_K_kJ_mol": {"ωB97M-V": 10.9, "PW6B95-D3(BJ)": 17.8, "PBE0-D3(BJ)": 14.2, "r²SCAN-D4": 12.0, "CCSD(T)": 20.9, "range": "10.0 kJ/mol, 66% of their mean size", "signs": "agree"}, "of_which_zero_point_kJ_mol": -1.3, "reaction_entropy_at_298_K_J_mol_K": 25.6, "ωB97M-V_reaction_free_energy_at_1_bar_kJ_mol": {"100 °C": 0.8, "200 °C": -2.8, "300 °C": -6.6, "400 °C": -10.5}, "paths": [{"whole_spin": "singlet", "tries": 128, "path": "The lowest that one search found. A lower one may exist.", "another_search": "Those tries were in two searches, of which the other gave a path that DFT didn't confirm whole."}], "run_times": ["search over shapes, conformers and spins, with the learned potential OrbMol-v2, 4 runs (5 to 13 atoms): 14 to 19 s each on 4 vCPUs (AMD EPYC, Intel Xeon).", "ωB97X-D3(BJ) relaxations and vibrations, and single points in four functionals, in PySCF, 3 runs (5 to 10 atoms): 193 to 455 s each on 8 vCPUs (AMD EPYC).", "ωB97X-D3(BJ) relaxations and vibrations, and single points in four functionals, in PySCF (13 atoms): 341 s on 4 vCPUs (Intel Xeon).", "search for a reaction's path, with the learned potential OrbMol-v2, 2 runs (18 atoms): 353 to 361 s each on 16 vCPUs (AMD EPYC, Intel Xeon).", "ωB97X-D3(BJ) saddle search and vibrations, and single points in four functionals, in PySCF, 2 runs (18 atoms): 11,477 to 26,891 s each on 16 vCPUs (AMD EPYC, Intel Xeon).", "ωB97X-D3(BJ) relaxation of a complex, its vibrations, and single points in four functionals, in PySCF, 4 runs (18 atoms): 2,847 to 4,028 s each on 16 vCPUs (AMD EPYC).", "ωB97X-D3(BJ) single points along a path, in PySCF (18 atoms): 943 s on 16 vCPUs (AMD EPYC).", "CCSD(T) in a triple-zeta basis, and MP2 in that and a quadruple-zeta one, in PySCF, 3 runs (5 to 10 atoms): 614 to 1,436 s each on 16 vCPUs (AMD EPYC, Intel Xeon).", "CCSD(T) in a triple-zeta basis, and MP2 in that and a quadruple-zeta one, in PySCF (13 atoms): 567 s on 8 vCPUs (Intel Xeon)."]}